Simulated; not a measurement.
{"material": "I-42d AgGaTe₂(101) on P-4m2 Si₃Ge(112) [diamond structure (110)]", "family": "junctions of semiconductors and insulators", "design": {"substrate": "Si3Ge", "film": "AgGaTe2", "fit": 1}, "method": "One abrupt interface between two stoichiometric slabs in vacuum, at 0 K, with the film strained to the substrate. Indices are on the axes of each space group's standard setting. Each crystal was relaxed beforehand in r²SCAN+rVV10 in VASP. The learned potential PET-MAD ranked its faces and endings, and with D3 chose the arrangement, and but for magnetic metals and some other magnets set the film's thinning and inner displacements and each slab's far face, which DFT holds as they are. r²SCAN+rVV10 in our DFT code (PAW, 480 eV, dipole correction) relaxed up to 6 Å on each side of the interface, and the same atoms of each slab alone, for up to three pairs of endings. The values are those of the pair with the highest work of separation less the cost of its two cuts, which is the potential's less what the bare slabs gain in DFT. Band edges are those of the unstrained bulk crystals in HSE06, plus any spin–orbit shift from r²SCAN in VASP, lined up by the atoms' potentials in each slab's middle, and followed to the interface along any field there.", "check_against_measurements": {"summary": "The valence offsets were compared with published measurements on 103 pairs, whatever face was measured, and the conduction offsets on 40, many of them derived from measured gaps. They were 0.91 and 0.93 eV off (root mean square). Half of the valence offsets were within 0.38 eV, but 19 missed by over 1 eV, and the worst by 3.9 eV. Sorted afterwards, those with a face that is said to be made neutral by a partly filled plane, or with a warning of a field, did no better than predicting no change, and those with a gap of over 6 eV were about 1.2 eV off. The work and the dipole are unchecked. About a fifth of the library was added after this comparison: most of its magnets, ordered alloys and semimetals, every crystal of over 24 atoms, and those with Pr, Nd or a noble gas.", "properties": {"valence offset": {"bar": "missed, with a mean error in a change of 0.92 eV, against a bar of 0.35 and 1.76 for predicting no change", "least_change_taken_as_resolved": "0.95 eV"}, "conduction offset": {"bar": "missed, with a mean error in a change of 0.70 eV, against a bar of 0.35 and 1.42 for predicting no change", "least_change_taken_as_resolved": "0.95 eV"}}}, "known_limit": "Our DFT code often warns that a k-mesh, which is shifted off Γ, lacks the crystal's symmetry. For 107 bulk crystals with that warning, the HSE06 gaps were within 0.1 eV of VASP's. Its effect on the slabs is untested.", "warnings": ["Si₃Ge is a small ordered cell, which stands for a crystal whose mixed atoms are usually disordered. Its gap and band edges may differ from a random one's by a few tenths of an eV.", "Nothing tests how far the two crystals would react in time, or whether this interface could be grown. Other faces, endings or oxygen contents can give very different values."], "caution": "Some of these results are doubtful; see the notes after them.", "substrate": {"formula": "Si3Ge", "space_group": "P-4m2", "lattice_lengths_A": [3.868, 3.868, 5.496], "face": "(112)", "cells_in_the_ending": 1, "outer_planes_before_relaxing": "Si₃Ge, Si₃Ge at 2.0 Å", "on_the_relaxed_bare_face": "each element's outermost atom lies at a depth of 0.0 Å for Ge and 0.3 Å for Si", "hse06_gap_eV": 0.82, "r2scan_rvv10_gap_without_spin_orbit_coupling_eV": 0.47, "spin_orbit_coupling_included": true, "bare_ionisation_energy_eV": 5.25, "bare_electron_affinity_eV": 4.43}, "film": {"formula": "AgGaTe2", "space_group": "I-42d", "lattice_lengths_A": [6.32, 6.32, 12.068], "face": "(101)", "cells_in_the_ending": 1, "outer_planes_before_relaxing": "Te, Ga at 0.6 Å, Te at 1.3 Å, Ga at 2.0 Å", "on_the_relaxed_bare_face": "each element's outermost atom lies at a depth of 0.0 Å for Te, 1.2 Å for Ga and 3.1 Å for Ag", "note": "The lattice lengths are the unstrained crystal's, and the bare levels the strained film's.", "hse06_gap_eV": 1.06, "r2scan_rvv10_gap_without_spin_orbit_coupling_eV": 0.77, "spin_orbit_coupling_included": true, "bare_ionisation_energy_eV": 5.2, "bare_electron_affinity_eV": 4.14}, "fit": "3 cells of AgGaTe₂(101) on 3 of Si₃Ge(112), with [11-1] along [11-1], in 127.3 Å² and 252 atoms; the film is strained by +3.5% and −4.8% in the plane and +1.4% along its normal", "values": {"valence_offset_eV": -0.32, "conduction_offset_eV": -0.09, "work_of_separation_J_per_m2": 1.16, "shortest_distance_across_A": 2.37, "interface_dipole_eV": -0.38, "alignment": "between types I and II, as the two conduction edges are nearly level"}, "standard_errors": {"work_of_separation_J_per_m2": 0.02, "valence_offset_eV": 0.15, "conduction_offset_eV": 0.15, "interface_dipole_eV": 0.09, "shortest_distance_across_A": 0.04}, "definitions": {"valence_offset_eV": "The film's valence edge less the substrate's.", "conduction_offset_eV": "The film's conduction edge less the substrate's.", "work_of_separation_J_per_m2": "The energy to part the interface into two relaxed slabs, with the film still strained.", "shortest_distance_across_A": "The shortest distance between an atom of the substrate and one of the film.", "interface_dipole_eV": "How far joining raises the film's levels against the substrate's, from where a common vacuum level puts them.", "standard_errors": "Rough allowances for tied endings, a field in a slab, charge in r²SCAN's bands or a semimetal's gap on the k-mesh. They aren't statistical, and leave out the method's own error."}, "search": ["the learned potential PET-MAD, with D3's dispersion, relaxed 64 placings of 2 pairs of endings, and has a work of separation of 1.18 J/m² for this one", "Si₃Ge ends, before relaxing and in one cell of its face, in Si₃Ge, Si₃Ge at 2.0 Å", "AgGaTe₂ ends, before relaxing and in one cell of its face, in Te, Ga at 0.6 Å, Te at 1.3 Å, Ga at 2.0 Å", "Si₃Ge's indices are on its ordered cell's axes, and its (112) is the (110) face of its parent diamond structure", "the far face of Si₃Ge, away from the interface, is capped with hydrogen, which the count of atoms includes"], "other_endings": ["in the same DFT with AgGaTe₂ ending in Ag, Te at 0.7 Å, Ag at 1.4 Å, Te at 2.2 Å, which ranks 0.06 J/m² behind: valence offset −0.03 eV, conduction offset +0.20 eV, dipole −0.20 eV and work of separation 1.12 J/m², with a bare ionisation energy of 5.09 eV for AgGaTe₂ and Ag–Si nearest across (its joined cell's furthest atom, of Ag, moved 1.75 Å; less sure, for next to no gap in the joined cell, states deep in a bare slab's gap, a rearranged joined cell, a rearranged bare slab and the start of a reaction or of mixing)", "another pair of endings ties with the first, in this ranking or in the potential's alone, so its values could have come first"], "bonding": "shortest distance across 2.37 Å (Ga–Si, the film's atom first); contacts within 1.17 times their covalent radii and 0.7 Å of both atoms' shortest: Ga–Si 3.1 per nm² at 2.37–2.49 Å, Te–Si 3.1 per nm² at 2.57–2.75 Å, Te–Ge 1.6 per nm² at 2.62–2.79 Å", "structure": {"cell_A": [[0.0, 7.754, 0.0], [-16.411, 0.0, 0.0], [0.0, 0.0, 60.48]], "symbols": "Si Ge Si Si Si Ge Si Si Si Ge Si Si Si Ge Si Si Si Ge Si Si Si Ge Si Si Si Ge Si Si Si Ge Si Si Si Ge Si Si Si Ge Si Si Si Ge Si Si Si Ge Si Si H H H H Si Ge Si Si Si Ge Si Si Si Ge Si Si Si Ge Si Si Si Ge Si Si Si Ge Si Si Si Ge Si Si Si Ge Si Si Si Ge Si Si Si Ge Si Si Si Ge Si Si Si Ge Si Si H H H H Si Ge Si Si Si Ge Si Si Si Ge Si Si Si Ge Si Si Si Ge Si Si Si Ge Si Si Si Ge Si Si Si Ge Si Si Si Ge Si Si Si Ge Si Si Si Ge Si Si Si Ge Si Si H H H H Ag Te Ag Te Ga Te Ga Te Ag Te Ag Te Ga Te Ga Te Ag Te Ag Te Ga Te Ga Te Ag Te Ag Te Ga Te Ga Te Ag Te Ag Te Ga Te Ga Te Ag Te Ag Te Ga Te Ga Te Ag Te Ag Te Ga Te Ga Te Ag Te Ag Te Ga Te Ga Te Ag Te Ag Te Ga Te Ga Te Ag Te Ag Te Ga Te Ga Te Ag Te Ag Te Ga Te Ga Te Ag Te Ag Te Ga Te Ga Te", "substrate_atoms": 156, "positions_from_the_learned_potential_A": [[-9.53, 3.8, 8.68], [-8.22, 5.78, 8.7], [-8.22, 1.87, 8.72], [-9.59, 7.72, 8.72], [-6.83, 1.85, 10.6], [-10.94, 3.82, 10.61], [-10.94, 7.69, 10.63], [-6.84, 5.77, 10.64], [-9.57, 7.66, 12.53], [-8.21, 1.87, 12.55], [-8.2, 5.75, 12.56], [-9.57, 3.84, 12.58], [-6.84, 5.72, 14.47], [-10.94, 7.68, 14.49], [-10.94, 3.8, 14.49], [-6.84, 1.89, 14.51], [-9.57, 3.79, 16.41], [-8.21, 5.75, 16.43], [-8.21, 1.88, 16.43], [-9.57, 7.71, 16.45], [-6.84, 1.86, 18.35], [-10.94, 3.82, 18.37], [-10.94, 7.7, 18.37], [-6.84, 5.78, 18.39], [-9.57, 7.69, 20.29], [-8.21, 1.89, 20.31], [-8.21, 5.77, 20.31], [-9.57, 3.85, 20.33], [-6.84, 5.76, 22.23], [-10.94, 7.72, 22.25], [-10.94, 3.84, 22.25], [-6.84, 1.92, 22.26], [-9.57, 3.83, 24.16], [-8.21, 5.79, 24.18], [-8.21, 1.91, 24.18], [-9.57, 7.75, 24.2], [-6.82, 1.85, 26.07], [-11.0, 3.84, 26.05], [-10.97, 7.73, 26.15], [-6.8, 5.82, 26.1], [-9.65, 7.69, 28.12], [-8.2, 1.83, 28.01], [-8.27, 5.8, 27.91], [-9.46, 3.83, 27.84], [-6.88, 5.54, 29.73], [-11.11, 0.03, 30.13], [-10.76, 3.94, 29.71], [-6.71, 1.72, 29.86], [-10.41, 3.8, 7.47], [-7.32, 5.8, 7.46], [-7.36, 1.84, 7.49], [-10.46, 7.72, 7.5], [-4.06, 3.8, 8.68], [-2.75, 5.78, 8.7], [-2.75, 1.87, 8.72], [-4.12, 7.72, 8.72], [-1.36, 1.85, 10.6], [-5.46, 3.82, 10.61], [-5.47, 7.69, 10.63], [-1.37, 5.77, 10.64], [-4.1, 7.66, 12.53], [-2.74, 1.87, 12.55], [-2.73, 5.75, 12.56], [-4.1, 3.84, 12.58], [-1.37, 5.72, 14.47], [-5.47, 7.68, 14.49], [-5.47, 3.8, 14.49], [-1.37, 1.89, 14.51], [-4.1, 3.79, 16.41], [-2.74, 5.75, 16.43], [-2.74, 1.88, 16.43], [-4.1, 7.71, 16.45], [-1.37, 1.86, 18.35], [-5.47, 3.82, 18.37], [-5.47, 7.7, 18.37], [-1.37, 5.78, 18.39], [-4.1, 7.69, 20.29], [-2.74, 1.89, 20.31], [-2.74, 5.77, 20.31], [-4.1, 3.85, 20.33], [-1.37, 5.76, 22.23], [-5.47, 7.72, 22.25], [-5.47, 3.84, 22.25], [-1.37, 1.92, 22.26], [-4.1, 3.83, 24.16], [-2.74, 5.79, 24.18], [-2.74, 1.91, 24.18], [-4.1, 7.75, 24.2], [-1.36, 1.87, 26.09], [-5.47, 3.83, 26.13], [-5.44, 7.71, 26.12], [-1.36, 5.82, 26.17], [-4.18, 7.62, 28.11], [-2.77, 1.83, 28.02], [-2.74, 5.78, 28.09], [-4.07, 3.83, 28.09], [-1.47, 5.91, 30.1], [-5.47, 7.46, 30.18], [-5.46, 3.7, 29.93], [-1.38, 1.95, 29.96], [-4.94, 3.8, 7.47], [-1.85, 5.8, 7.46], [-1.89, 1.84, 7.49], [-4.99, 7.72, 7.5], [-15.0, 3.8, 8.68], [-13.69, 5.78, 8.7], [-13.69, 1.87, 8.72], [-15.06, 7.72, 8.72], [-12.3, 1.85, 10.6], [-16.41, 3.82, 10.61], [-0.0, 7.69, 10.63], [-12.31, 5.77, 10.64], [-15.04, 7.66, 12.53], [-13.68, 1.87, 12.55], [-13.67, 5.75, 12.56], [-15.05, 3.84, 12.58], [-12.31, 5.72, 14.47], [0.0, 7.68, 14.49], [0.0, 3.8, 14.49], [-12.31, 1.89, 14.51], [-15.04, 3.79, 16.41], [-13.68, 5.75, 16.43], [-13.68, 1.88, 16.43], [-15.04, 7.71, 16.45], [-12.31, 1.86, 18.35], [0.0, 3.82, 18.37], [0.0, 7.7, 18.37], [-12.31, 5.78, 18.39], [-15.04, 7.69, 20.29], [-13.68, 1.89, 20.31], [-13.68, 5.77, 20.31], [-15.04, 3.85, 20.33], [-12.31, 5.76, 22.23], [0.0, 7.72, 22.25], [0.0, 3.84, 22.25], [-12.31, 1.92, 22.26], [-15.04, 3.83, 24.16], [-13.68, 5.79, 24.18], [-13.68, 1.91, 24.18], [-15.04, 7.75, 24.2], [-12.36, 1.89, 26.13], [-16.41, 3.85, 26.17], [-16.39, 7.73, 26.11], [-12.34, 5.81, 26.17], [-14.98, 0.01, 28.01], [-13.64, 2.01, 28.18], [-13.67, 5.81, 28.12], [-15.09, 3.93, 28.22], [-12.32, 5.65, 30.08], [-16.38, 7.75, 29.91], [-0.16, 3.93, 30.14], [-12.26, 2.17, 30.19], [-15.88, 3.8, 7.47], [-12.79, 5.8, 7.46], [-12.83, 1.84, 7.49], [-15.93, 7.72, 7.5], [-10.98, 3.39, 52.28], [-12.19, 5.59, 53.02], [-9.97, 6.16, 51.6], [-15.39, 3.86, 51.13], [-13.18, 5.27, 50.63], [-8.23, 5.19, 49.78], [-11.59, 1.46, 49.1], [-12.17, 3.97, 48.54], [-9.97, 5.39, 47.65], [-16.02, 2.84, 46.99], [-13.73, 4.18, 46.24], [-8.8, 4.19, 45.47], [-12.08, 0.31, 44.85], [-12.55, 2.83, 44.14], [-10.44, 4.22, 43.42], [-10.99, 6.75, 42.84], [-14.26, 3.01, 41.98], [-14.84, 5.62, 41.31], [-12.55, 6.96, 40.56], [-13.09, 1.8, 39.79], [-10.9, 3.09, 39.17], [-11.37, 5.61, 38.47], [-9.26, 7.0, 37.74], [-15.29, 4.36, 37.16], [-13.13, 5.89, 36.28], [-8.15, 5.84, 35.61], [-11.31, 1.93, 34.82], [-11.99, 4.52, 34.06], [-9.8, 5.84, 33.6], [-15.6, 3.59, 32.57], [-13.08, 3.95, 31.68], [-8.78, 4.51, 31.46], [-5.51, 0.8, 52.28], [-6.72, 3.0, 53.02], [-4.5, 3.58, 51.6], [-9.92, 1.27, 51.13], [-7.71, 2.69, 50.63], [-2.76, 2.61, 49.78], [-6.12, 6.63, 49.1], [-6.7, 1.39, 48.54], [-4.5, 2.81, 47.65], [-10.55, 0.26, 46.99], [-8.26, 1.59, 46.24], [-3.33, 1.6, 45.47], [-6.6, 5.48, 44.85], [-7.08, 0.24, 44.14], [-4.97, 1.63, 43.42], [-5.52, 4.16, 42.84], [-8.79, 0.42, 41.98], [-9.37, 3.04, 41.31], [-7.08, 4.37, 40.56], [-7.62, 6.97, 39.79], [-5.43, 0.51, 39.17], [-5.9, 3.02, 38.47], [-3.79, 4.42, 37.74], [-9.82, 1.77, 37.16], [-7.63, 3.22, 36.31], [-2.53, 3.32, 35.72], [-5.78, 7.07, 34.81], [-6.4, 1.93, 34.17], [-4.16, 3.28, 33.73], [-10.07, 0.56, 32.61], [-7.79, 1.95, 31.95], [-3.26, 1.67, 31.67], [-0.04, 5.97, 52.28], [-1.25, 0.42, 53.02], [-15.44, 0.99, 51.6], [-4.45, 6.44, 51.13], [-2.24, 0.1, 50.63], [-13.7, 0.02, 49.78], [-0.65, 4.04, 49.1], [-1.23, 6.56, 48.54], [-15.44, 0.22, 47.65], [-5.08, 5.42, 46.99], [-2.79, 6.76, 46.24], [-14.27, 6.77, 45.47], [-1.13, 2.9, 44.85], [-1.61, 5.41, 44.14], [-15.91, 6.8, 43.42], [-0.05, 1.58, 42.84], [-3.32, 5.59, 41.98], [-3.9, 0.45, 41.31], [-1.61, 1.79, 40.56], [-2.15, 4.39, 39.79], [-16.37, 5.68, 39.17], [-0.43, 0.44, 38.47], [-14.73, 1.83, 37.74], [-4.35, 6.94, 37.16], [-2.24, 0.72, 36.44], [-13.76, 0.77, 35.51], [-0.28, 4.78, 34.85], [-1.16, 7.27, 34.23], [-15.52, 0.98, 33.53], [-4.82, 5.57, 32.72], [-2.59, 6.79, 32.08], [-14.46, 7.42, 31.63]], "relaxed_positions_A": [[-9.53, 3.8, 8.68], [-8.22, 5.78, 8.7], [-8.22, 1.87, 8.72], [-9.59, 7.72, 8.72], [-6.83, 1.85, 10.6], [-10.94, 3.82, 10.61], [-10.94, 7.69, 10.63], [-6.84, 5.77, 10.64], [-9.57, 7.66, 12.53], [-8.21, 1.87, 12.55], [-8.2, 5.75, 12.56], [-9.57, 3.84, 12.58], [-6.84, 5.72, 14.47], [-10.94, 7.68, 14.49], [-10.94, 3.8, 14.49], [-6.84, 1.89, 14.51], [-9.57, 3.79, 16.41], [-8.21, 5.75, 16.43], [-8.21, 1.88, 16.43], [-9.57, 7.71, 16.45], [-6.84, 1.86, 18.35], [-10.94, 3.82, 18.37], [-10.94, 7.7, 18.37], [-6.84, 5.78, 18.39], [-9.57, 7.69, 20.29], [-8.21, 1.89, 20.31], [-8.21, 5.77, 20.31], [-9.57, 3.85, 20.33], [-6.84, 5.76, 22.23], [-10.94, 7.72, 22.25], [-10.94, 3.84, 22.25], [-6.84, 1.92, 22.26], [-9.57, 3.83, 24.16], [-8.21, 5.79, 24.18], [-8.21, 1.91, 24.18], [-9.57, 7.75, 24.2], [-6.81, 1.85, 26.08], [-10.99, 3.83, 26.06], [-10.97, 7.72, 26.16], [-6.79, 5.81, 26.1], [-9.63, 7.68, 28.12], [-8.19, 1.82, 28.01], [-8.22, 5.79, 27.94], [-9.45, 3.83, 27.84], [-6.82, 5.48, 29.75], [-11.1, 0.04, 30.12], [-10.74, 3.95, 29.72], [-6.68, 1.75, 29.82], [-10.41, 3.8, 7.47], [-7.32, 5.8, 7.46], [-7.36, 1.84, 7.49], [-10.46, 7.72, 7.5], [-4.06, 3.8, 8.68], [-2.75, 5.78, 8.7], [-2.75, 1.87, 8.72], [-4.12, 7.72, 8.72], [-1.36, 1.85, 10.6], [-5.46, 3.82, 10.61], [-5.47, 7.69, 10.63], [-1.37, 5.77, 10.64], [-4.1, 7.66, 12.53], [-2.74, 1.87, 12.55], [-2.73, 5.75, 12.56], [-4.1, 3.84, 12.58], [-1.37, 5.72, 14.47], [-5.47, 7.68, 14.49], [-5.47, 3.8, 14.49], [-1.37, 1.89, 14.51], [-4.1, 3.79, 16.41], [-2.74, 5.75, 16.43], [-2.74, 1.88, 16.43], [-4.1, 7.71, 16.45], [-1.37, 1.86, 18.35], [-5.47, 3.82, 18.37], [-5.47, 7.7, 18.37], [-1.37, 5.78, 18.39], [-4.1, 7.69, 20.29], [-2.74, 1.89, 20.31], [-2.74, 5.77, 20.31], [-4.1, 3.85, 20.33], [-1.37, 5.76, 22.23], [-5.47, 7.72, 22.25], [-5.47, 3.84, 22.25], [-1.37, 1.92, 22.26], [-4.1, 3.83, 24.16], [-2.74, 5.79, 24.18], [-2.74, 1.91, 24.18], [-4.1, 7.75, 24.2], [-1.37, 1.87, 26.11], [-5.45, 3.83, 26.14], [-5.43, 7.71, 26.12], [-1.37, 5.81, 26.17], [-4.19, 7.61, 28.12], [-2.78, 1.82, 28.04], [-2.75, 5.76, 28.09], [-4.11, 3.82, 28.12], [-1.51, 5.89, 30.12], [-5.48, 7.47, 30.2], [-5.37, 3.68, 30.07], [-1.39, 1.94, 29.98], [-4.94, 3.8, 7.47], [-1.85, 5.8, 7.46], [-1.89, 1.84, 7.49], [-4.99, 7.72, 7.5], [-15.0, 3.8, 8.68], [-13.69, 5.78, 8.7], [-13.69, 1.87, 8.72], [-15.06, 7.72, 8.72], [-12.3, 1.85, 10.6], [-16.41, 3.82, 10.61], [-0.0, 7.69, 10.63], [-12.31, 5.77, 10.64], [-15.04, 7.66, 12.53], [-13.68, 1.87, 12.55], [-13.67, 5.75, 12.56], [-15.05, 3.84, 12.58], [-12.31, 5.72, 14.47], [0.0, 7.68, 14.49], [0.0, 3.8, 14.49], [-12.31, 1.89, 14.51], [-15.04, 3.79, 16.41], [-13.68, 5.75, 16.43], [-13.68, 1.88, 16.43], [-15.04, 7.71, 16.45], [-12.31, 1.86, 18.35], [0.0, 3.82, 18.37], [0.0, 7.7, 18.37], [-12.31, 5.78, 18.39], [-15.04, 7.69, 20.29], [-13.68, 1.89, 20.31], [-13.68, 5.77, 20.31], [-15.04, 3.85, 20.33], [-12.31, 5.76, 22.23], [0.0, 7.72, 22.25], [0.0, 3.84, 22.25], [-12.31, 1.92, 22.26], [-15.04, 3.83, 24.16], [-13.68, 5.79, 24.18], [-13.68, 1.91, 24.18], [-15.04, 7.75, 24.2], [-12.35, 1.89, 26.14], [-16.42, 3.85, 26.17], [-16.39, 7.73, 26.12], [-12.33, 5.8, 26.16], [-14.99, 0.02, 28.03], [-13.64, 2.02, 28.17], [-13.67, 5.81, 28.11], [-15.09, 3.92, 28.21], [-12.31, 5.66, 30.06], [-16.4, 7.73, 29.93], [-0.18, 3.93, 30.12], [-12.25, 2.17, 30.18], [-15.88, 3.8, 7.47], [-12.79, 5.8, 7.46], [-12.83, 1.84, 7.49], [-15.93, 7.72, 7.5], [-10.97, 3.44, 52.3], [-12.18, 5.64, 53.03], [-9.96, 6.22, 51.62], [-15.38, 3.91, 51.14], [-13.17, 5.32, 50.64], [-8.22, 5.24, 49.79], [-11.58, 1.51, 49.11], [-12.16, 4.02, 48.55], [-9.96, 5.45, 47.67], [-16.01, 2.89, 47.0], [-13.72, 4.23, 46.25], [-8.79, 4.24, 45.48], [-12.06, 0.36, 44.86], [-12.54, 2.88, 44.15], [-10.43, 4.27, 43.43], [-10.98, 6.8, 42.85], [-14.25, 3.06, 41.99], [-14.83, 5.67, 41.33], [-12.54, 7.01, 40.57], [-13.08, 1.85, 39.81], [-10.89, 3.14, 39.18], [-11.36, 5.66, 38.48], [-9.25, 7.05, 37.76], [-15.28, 4.41, 37.17], [-13.11, 5.92, 36.27], [-8.17, 5.89, 35.64], [-11.33, 1.99, 34.84], [-11.97, 4.57, 34.05], [-9.78, 5.9, 33.58], [-15.64, 3.62, 32.6], [-13.11, 3.97, 31.69], [-8.76, 4.55, 31.48], [-5.5, 0.85, 52.3], [-6.71, 3.05, 53.03], [-4.49, 3.63, 51.62], [-9.91, 1.32, 51.14], [-7.7, 2.74, 50.64], [-2.75, 2.66, 49.79], [-6.11, 6.68, 49.11], [-6.69, 1.44, 48.55], [-4.49, 2.86, 47.67], [-10.54, 0.31, 47.0], [-8.25, 1.64, 46.25], [-3.32, 1.66, 45.48], [-6.59, 5.53, 44.86], [-7.07, 0.29, 44.15], [-4.96, 1.69, 43.43], [-5.51, 4.21, 42.85], [-8.78, 0.47, 41.99], [-9.36, 3.09, 41.33], [-7.07, 4.43, 40.57], [-7.61, 7.02, 39.81], [-5.42, 0.56, 39.18], [-5.89, 3.08, 38.48], [-3.78, 4.47, 37.76], [-9.8, 1.82, 37.17], [-7.61, 3.27, 36.31], [-2.58, 3.33, 35.73], [-5.81, 7.18, 34.87], [-6.43, 2.0, 34.16], [-4.18, 3.32, 33.67], [-10.06, 0.61, 32.65], [-7.78, 1.94, 31.91], [-3.31, 1.64, 31.66], [-0.03, 6.02, 52.3], [-1.24, 0.47, 53.03], [-15.43, 1.05, 51.62], [-4.44, 6.49, 51.14], [-2.23, 0.15, 50.64], [-13.69, 0.07, 49.79], [-0.64, 4.09, 49.11], [-1.22, 6.61, 48.55], [-15.43, 0.28, 47.67], [-5.07, 5.48, 47.0], [-2.78, 6.81, 46.25], [-14.26, 6.83, 45.48], [-1.12, 2.95, 44.86], [-1.6, 5.46, 44.15], [-15.9, 6.86, 43.43], [-0.04, 1.63, 42.85], [-3.31, 5.64, 41.99], [-3.89, 0.5, 41.33], [-1.6, 1.84, 40.57], [-2.14, 4.44, 39.81], [-16.36, 5.73, 39.18], [-0.42, 0.49, 38.48], [-14.72, 1.88, 37.76], [-4.33, 6.99, 37.17], [-2.22, 0.75, 36.44], [-13.75, 0.81, 35.54], [-0.35, 4.78, 34.89], [-1.12, 7.3, 34.27], [-15.51, 1.02, 33.53], [-4.83, 5.69, 32.83], [-2.59, 6.79, 32.12], [-14.47, 7.38, 31.67]], "largest_force_eV_per_A": 0.036}, "notes_on_the_results": {"warnings": ["Alone, the slab of Si₃Ge has states deep in its gap, as a face that isn't fully reconstructed does. Its bare levels, the dipole and the work may therefore be far from a real surface's, and so may the line-up where the crystals hardly bond.", "The joined cell has next to no gap in r²SCAN, so the offsets depend on how the states there are filled.", "The crystals have begun to react or mix, and the values include that. These atoms have lost at least half of their shortest bonds to their own crystal, and are bonded to the other: 1 Te of AgGaTe₂ (from Ga to Ge)."]}, "run_times": ["structure search with the learned potential PET-MAD and D3 (252 atoms): 850 s on 16 vCPUs (AMD EPYC).", "r²SCAN+rVV10 potentials and edges of a bulk crystal in our DFT code, 2 runs (4 to 8 atoms): 4 to 8 s each on 16 vCPUs (AMD EPYC).", "HSE06 band edges of a bulk crystal in our DFT code, 2 runs (4 to 8 atoms): 7 to 13 s each on 16 vCPUs (AMD EPYC).", "r²SCAN+rVV10 relaxation of a slab in our DFT code, 5 runs (96 to 252 atoms): 179 to 1,841 s each on 16 vCPUs (Intel Xeon).", "r²SCAN+rVV10 single point of a slab in our DFT code, 2 runs (252 atoms): 604 to 625 s each on 60 vCPUs (Intel Xeon).", "r²SCAN+rVV10 single point of a slab in our DFT code, 3 runs (96 to 156 atoms): 142 to 187 s each on 16 vCPUs (Intel Xeon)."]}